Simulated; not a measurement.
{"formula": "Na3Zn2AuO6", "space_group": "C2/m", "property": "effective masses", "method": {"name": "r²SCAN without spin–orbit coupling or phonons, as the bare bands' conductivity masses, averaged over each edge's carriers at 300 K", "program": "The DFT code and BoltzTraP2 26.3.1"}, "notes": ["A carrier's mass is the harmonic mean over directions.", "The distance to the next band is the least at one k-point, among the states within 0.1 eV of the edge.", "Spin–orbit coupling on its heavy atoms can change the masses markedly.", "Coordinates of k are in the reciprocal axes of the conventional cell.", "The remaining notes are on the crystal's structure and ground state.", "The gap of an oxide of Zn, Cd, In or tetravalent Sn in r²SCAN is often half the real one."], "caution": "Some of these results are doubtful; see the notes after them.", "structure": {"cell": {"a": 5.385, "b": 9.296, "c": 5.58, "beta": 108.96}, "sites": [["Na", "2a", 0, 0, 0], ["Na", "4g", 0, 0.3301, 0], ["Zn", "4h", 0, 0.1662, 0.5], ["Au", "2d", 0, 0.5, 0.5], ["O", "4i", 0.2516, 0, 0.705], ["O", "8j", 0.2271, 0.3411, 0.7071]], "relaxed_in": "r²SCAN", "starting_structure": "a guess, made by putting other elements into another crystal's structure, and relaxing or resizing it with learned potentials"}, "values": {"electron_mass_mₑ": 3.2, "electron_masses_by_direction_mₑ": {"along [101]": 1.9, "along b": 4.3, "at 2° from [10−1]": 5.6}, "electron_density_of_states_mass_mₑ": 6.1, "effective_density_of_conduction_states_at_300_K_per_cm3": 3.8e+20, "conduction_bottom_at": "zone-boundary point k = (0, 1, 0.5)", "distance_to_the_next_conduction_band_eV": 0.15, "hole_mass_mₑ": 2.8, "hole_masses_by_direction_mₑ": {"at 11° from the normal to the bc plane": 1.9, "at 11° from c": 3.4, "along b": 3.7}, "hole_density_of_states_mass_mₑ": 5.1, "effective_density_of_valence_states_at_300_K_per_cm3": 2.9e+20, "valence_top_at": "zone-boundary point k = (0.5, 0.5, −0.5)", "distance_to_the_next_valence_band_eV": 0.0}, "ground_state": {"method": "r²SCAN", "program": "dft", "energy_above_hull_meV_per_atom": 0, "magnetic_order": "none"}, "notes_on_the_results": {"notes": ["The gap of these bands, 1.96 eV, is well under HSE06's with spin–orbit coupling, 3.29, so their edges may be other states than the real ones, or have other shapes."], "on_the_method": {"known_error": "We have no test on bands as narrow as its electrons', whose masses depend strongly on the functional, and whose real carriers often hop as small polarons."}}, "run_times": {"this_property": ["r²SCAN single point with band energies, 5 runs (12 atoms, 84 k-points): from 4 s (bands at 129 k-points) to 14 s (bands at 294 k-points) on 16 vCPUs, summing to 43 s.", "r²SCAN single point with band energies (12 atoms, 84 k-points, bands at 1 k-point): 13 s on 4 vCPUs (Intel Xeon).", "BoltzTraP2, band interpolation and Boltzmann transport (12 atoms, 6 bands, 531 irreducible k-points): 10 s on 4 vCPUs (AMD EPYC).", "Together these used 13 vCPU-minutes."]}}